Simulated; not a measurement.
{"formula": "TmRuF7", "space_group": "P2_1/m", "property": "effective masses", "method": {"name": "r²SCAN without spin–orbit coupling or phonons, as the bare bands' conductivity masses, averaged over each edge's carriers at 300 K", "program": "Our DFT code and BoltzTraP2 26.3.1"}, "notes": ["A carrier's mass is the harmonic mean over directions.", "The distance to the next band is the least at one k-point, among the states within 0.1 eV of the edge.", "Real 4f levels, which are left out, can lie within the gap, and then take the place of a band edge.", "The moments are held in their order, which a real crystal may have lost at 300 K. Another order, even of nearly the same energy, can halve or double a heavy mass.", "Values are capped at 50 mₑ. A heavier mass is only rough, and the interpolation's noise can make it far too light.", "Coordinates of k are in the reciprocal axes of the conventional cell.", "The remaining notes are on the crystal's structure and ground state.", "Tm is calculated as trivalent, with its 4f electrons held in the core, so their moment and levels are left out. Its PAW file is pslibrary's, regenerated with an added f projector that was set by agreement with VASP.", "Tm's empty 4f level may really lie below the conduction band, and narrow the gap.", "r²SCAN can choose the wrong magnetic order, or give one to a crystal that really has none."], "caution": "Some of these results are doubtful; see the notes after them.", "values": {"electron_mass_mₑ": "over 50", "electron_masses_by_direction_mₑ": {"at 9° from [10−1]": 40, "along b": "over 50", "at 22° from the normal to the bc plane": "over 50"}, "electron_density_of_states_mass_mₑ": 22, "effective_density_of_conduction_states_at_300_K_per_cm3": 2.5e+21, "conduction_bottom_at": "zone-boundary point k = (0.5, 0, −0.5)", "distance_to_the_next_conduction_band_of_its_spin_eV": 0.0, "hole_mass_mₑ": 6.8, "hole_masses_by_direction_mₑ": {"along b": 3.6, "along a": 5.9, "normal to the ab plane": "over 50"}, "hole_density_of_states_mass_mₑ": 8.1, "effective_density_of_valence_states_at_300_K_per_cm3": 5.8e+20, "valence_top_at": "zone-boundary point k = (0.5, 0.5, −0.5)", "distance_to_the_next_valence_band_of_its_spin_eV": 0.7}, "structure": {"cell": {"a": 5.808, "b": 5.578, "c": 8.094, "beta": 104.14}, "sites": [["Tm", "2e", 0.1433, 0.25, 0.1942], ["Ru", "2e", 0.3224, 0.25, 0.7259], ["F", "2a", 0, 0, 0], ["F", "2e", 0.2812, 0.25, 0.4874], ["F", "2e", 0.3744, 0.25, 0.9624], ["F", "4f", 0.0819, 0.0003, 0.7005], ["F", "4f", 0.4335, 0.5061, 0.2565]], "relaxed_in": "r²SCAN", "starting_structure": "a guess, made by putting other elements into another crystal's structure, and relaxing or resizing it with learned potentials"}, "ground_state": {"method": "r²SCAN", "program": "our DFT code", "energy_above_hull_meV_per_atom": 0, "magnetic_order_without_4f_moments": "antiferromagnetic"}, "notes_on_the_results": {"notes": ["Electrons, whose edge lies at the zone-boundary point k = (0.5, 0, −0.5): 39.8 mₑ at 9° from [10−1], 55 along b and 71 at 22° from the normal to the bc plane, with a harmonic mean of 52. Their density-of-states mass, with all bands and valleys, is 21.7 mₑ. At the edge's own wavevector, the next band of its spin lies 0.05 eV higher. Among the states within 0.1 eV of the edge, that vertical distance falls to zero.", "Holes, whose edge lies at the zone-boundary point k = (0.5, 0.5, −0.5): 3.63 mₑ along b, 5.92 along a and over 100000 normal to the ab plane, with a harmonic mean of 6.75. Their density-of-states mass, with all bands and valleys, is 8.12 mₑ. At the edge's own wavevector, the next band of its spin lies 0.70 eV lower. Among the states within 0.1 eV of the edge, that vertical distance is no smaller.", "The gap of these bands, 0.71 eV, is well under HSE06's, 2.57, so their edges may be other states than the real ones, or have other shapes.", "The remaining notes are on the crystal's structure and ground state.", "Without a U, the gap in r²SCAN of a compound with moments on an open d shell can be several times too narrow.", "The ground state leaves out spin–orbit coupling, which is strong on Ru, and can change or remove the moments, and with them the order and any gap."], "on_the_method": {"known_error": "We have no test on magnets or on bands as narrow as its electrons' and holes', whose masses depend strongly on the functional, and whose real carriers often hop as small polarons."}}, "run_times": {"this_property": ["Our DFT code, r²SCAN single point with band energies, 5 runs (18 atoms, 160 k-points, spin-polarised): from 47 s (bands at 1 k-point) to 2.1 min (bands at 320 k-points) on 16 vCPUs (Intel Xeon), summing to 6.7 min.", "BoltzTraP2, band interpolation and Boltzmann transport (18 atoms, 6 bands, 297 irreducible k-points): 5 s on 4 vCPUs (AMD EPYC).", "Together these used 1.8 vCPU-hours."]}}